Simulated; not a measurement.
{"formula": "Sc4RuIn", "space_group": "C2/c", "property": "plasma frequency and Fermi velocity", "method": {"name": "r²SCAN", "program": "The DFT code and BoltzTraP2 26.3.1", "known_error": "In our tests on 28 metals, its plasma frequencies missed the measured ones by 13% in the median and were mostly too high, most of all in the magnets Fe and FeSn, at 1.7 and 2.6 times the measured."}, "notes": ["BoltzTraP2 interpolated the bands from 1642 irreducible k-points. The sums over the Fermi surface are at 300 K, without spin–orbit coupling. The plasma frequency is Drude's, unscreened. All electrons are taken to have one mean free path λ, which isn't calculated. Correlations that make electrons heavier are left out.", "These are the figures of the magnetic order that is given, and can change much with that order."], "caution": "The crystal's structure or ground state is in some doubt; see the notes after the results.", "structure": {"cell": {"a": 8.222, "b": 12.165, "c": 5.779, "beta": 108.02}, "sites": [["Sc", "8f", 0.108, 0.1666, 0.0508], ["Sc", "8f", 0.22, 0.4225, 0.3806], ["Ru", "4e", 0, 0.0014, 0.25], ["In", "4e", 0, 0.6287, 0.25]], "relaxed_in": "r²SCAN", "starting_structure": "a guess, made by putting other elements into a known structure and scaling its cell"}, "values": {"plasma_frequency_eV": 2.11, "rms_fermi_velocity_1e5_m_per_s": 2.0, "resistivity_times_mean_free_path_1e-16_ohm_m2": 24.1, "lowest_plasma_frequency_eV": 1.96, "highest_plasma_frequency_eV": 2.35, "resistivity_times_mean_free_path_along_best_axis_1e-16_ohm_m2": 20.1, "resistivity_times_mean_free_path_along_worst_axis_1e-16_ohm_m2": 27.3, "spin_polarisation_of_current_percent": -5}, "ground_state": {"method": "r²SCAN", "program": "dft", "energy_above_hull_meV_per_atom": 80, "magnetic_order": "ferromagnetic", "kind_of_order_is_decided_in_this_method": false}, "notes_on_the_results": {"notes": ["The plasma frequency is 2.35 eV at 16° from a, 1.99 at 16° from the normal to the ab plane and 1.96 along b, with a root mean square of 2.11.", "The resistivity times λ is 20.1 × 10⁻¹⁶ Ω m² at 4° from [10−1], 26.2 at 24° from [101] and 27.3 along b, with a harmonic mean of 24.1.", "The mean plasma frequency is 1.45 eV for the majority spin and 1.53 eV for the minority spin, which add in squares. In these sums the two spins have 0.56 and 0.42 states per eV and atom, with root-mean-square velocities of 1.82 and 2.21 × 10⁵ m/s. With one relaxation time, the current's spin polarisation is 5%, in favour of the minority spin.", "The remaining notes are on the crystal's structure and ground state.", "The magnetic order is undecided, since the lowest states are too close to rank with confidence. DFT often gives a metal weak moments that the real one lacks, so this one's may not be real."]}, "run_times": {"this_property": ["r²SCAN single point with band energies, 9 runs (12 atoms, 360 k-points, spin-polarised): from 64 s (bands at 320 k-points) to 2.5 min (bands at 547 k-points) on 16 vCPUs, summing to 18 min.", "BoltzTraP2, band interpolation and Boltzmann transport, 4 runs (12 atoms): from 4 s (17 bands, 89 irreducible k-points) to 18 s (18 bands, 1,642 irreducible k-points) on 4 vCPUs (AMD EPYC), summing to 34 s.", "Together these used 4.8 vCPU-hours."]}}